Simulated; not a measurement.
{"formula": "Sr2CeOsO6", "space_group": "P2_1/c", "property": "orbital make-up of the electronic states", "method": {"name": "r²SCAN, with Löwdin's projections of the states", "program": "our DFT code", "known_error": "In our tests on 61 crystals, our DFT code and VASP agreed within 0.05 eV on a centre and 1 point on a share nine times in ten, but another choice of orbitals often changes a share by 10 to 60% of itself, and typically moves a centre by 0.1 eV, or by 0.3 for an early metal's d and 0.7 for a metal's p."}, "notes": ["Our DFT code projects the states on free atoms' orbitals, made orthogonal by Löwdin's method, and our own script averages over energy, so counts and shares are approximate.", "A shell's centre is the mean energy of the middle 80% of its filled states, over all its element's atoms, and its marks are the means around their 10% and 90% points. Its count includes its share of the bonds, so a formally empty shell has one too.", "What a shell has below the lowest energy that is counted, as in the 2s bands of N, O and F, is left out, so its count can be short.", "Energies are from the valence-band top, and states are counted down to −12 eV. A shell may have gaps between its marks, so its centre is a mean and needn't be a level. Weight in a distant band can pull a mark far out, and the centre too.", "The shares of the highest filled and the lowest empty state are means over any states that are degenerate with them. Those within 0.3 eV can differ, since a flatter band nearby can outweigh that state.", "The rest of the states lies in shells that aren't named, such as most elements' outer s, or in no orbital, as between the atoms. Most metals' empty p shells aren't projected on, so their neighbours' counts and shares take in part of that weight.", "The empty d shell of Sr is projected on for the shares, and not for the counts.", "The d shells of Sr and Ce are wide enough to take in part of the neighbours' states, so their weight in the filled states can be too high.", "These states are calculated without spin–orbit coupling, which would split Ce 4f and Os 5d, and could mix or swap the make-up of the band edges.", "The remaining notes are on the crystal's structure and ground state.", "The ground state's band edges weren't searched for again with spin–orbit coupling, so its gap with that may be too wide. The ground state's two gaps alone don't show whether spin–orbit coupling has inverted the bands.", "The magnetic orders were compared without spin–orbit coupling, which is strong on Os, and can change which is lowest.", "r²SCAN can choose the wrong magnetic order, or give one to a crystal that really has none."], "caution": "The crystal's structure or ground state is in some doubt; see the notes after the results.", "structure": {"cell": {"a": 5.833, "b": 5.872, "c": 10.066, "beta": 124.56}, "sites": [["Sr", "4e", 0.2618, 0.0413, 0.7533], ["Ce", "2a", 0, 0, 0], ["Os", "2d", 0.5, 0, 0.5], ["O", "4e", 0.1877, 0.0164, 0.2642], ["O", "4e", 0.2668, 0.6921, 0.0391], ["O", "4e", 0.3454, 0.221, 0.0401]], "relaxed_in": "r²SCAN", "starting_structure": "a guess, made by putting other elements into another crystal's structure, and relaxing or resizing it with learned potentials"}, "values": {"filled_shells": {"Ce 5d": {"electrons_per_atom": 1.6, "centre_eV": -5.18, "lower_mark_eV": -7.1, "upper_mark_eV": -2.4}, "Ce 4f": {"electrons_per_atom": 1.0, "centre_eV": -2.81, "lower_mark_eV": -5.5, "upper_mark_eV": -0.2}, "Os 5d": {"electrons_per_atom": 5.5, "centre_eV": -4.31, "lower_mark_eV": -7.0, "upper_mark_eV": -0.5}, "O 2p": {"electrons_per_atom": 4.9, "centre_eV": -4.58, "lower_mark_eV": -6.7, "upper_mark_eV": -3.0}}, "shares_within_0.3_eV_of_the_valence_band_top_percent": {"Os 5d": 54, "Ce 4f": 20, "O 2p": 19, "Ce 5d": 3, "Sr 4d": 2, "the rest": 2}, "shares_within_0.3_eV_of_the_conduction_band_bottom_percent": {"Ce 4f": 75, "Os 5d": 18, "O 2p": 5, "Sr 4d": 1, "Ce 5d": 1, "the rest": 1}, "shares_of_the_highest_filled_state_percent": {"Os 5d": 63, "O 2p": 30, "Ce 5d": 4, "Sr 4d": 1, "the rest": 1}, "shares_of_the_lowest_empty_state_percent": {"Ce 4f": 59, "Os 5d": 32, "O 2p": 6, "Sr 4d": 2, "the rest": 1}}, "ground_state": {"method": "r²SCAN", "program": "our DFT code", "energy_above_hull_meV_per_atom": 52, "magnetic_order": "antiferromagnetic", "kind_of_order_is_decided_in_this_method": false}, "notes_on_the_results": {"notes": ["The remaining notes are on the crystal's structure and ground state.", "Without a U, the gap in r²SCAN of a compound with moments on an open d shell can be several times too narrow."]}, "run_times": {"this_property": ["Our DFT code, r²SCAN single point with density of states, 2 runs (40 atoms, 4×4×4 k-mesh, 7×7×7 k-mesh for the density of states, spin-polarised): 4.0 to 9.4 min each on 16 vCPUs.", "Of these, the runs added for the analysis of the shells (methods run: r²SCAN) used 64 vCPU-minutes.", "Of these, the runs added for the analysis of the band edges (methods run: r²SCAN) used 2.5 vCPU-hours.", "A calculation may also rest on runs that weren't added for it."]}}